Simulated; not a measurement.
{"series": "Wet etching by NH₂O⁻, with 3 further water molecules: Si–OSiH₃, with F or OSiH₃ on the centre", "what_changes": "the number of OSiH₃ groups on the centre", "about": "These values are gathered from the members' own records, and the series may have further members that aren't given here. A pair of members is compared in the methods that have both. The methods disagree on it if two put it in opposite orders, each by more than any stated margin, and it's otherwise too close to tell if one is within that margin. Signs are counted likewise. A percentage is null where the mean size is within the margin. Agreement between methods doesn't show that they're right.", "quantities": [{"quantity": "the free-energy barrier at 25 °C, in kJ/mol, as the largest rise from the separate reactants, their complex or an intermediate", "methods_and_checks": ["Each cluster is a free molecule, whose name gives the bond that breaks after a dash, or as atoms 1 and 2 of its SMILES, and one step's rate isn't a film's etch rate. The functionals' values are def2-TZVPD single points by PySCF 2.15.1, in SMD water unless another continuum is named, on B3LYP-D4's structures, which a learned potential proposed, and with B3LYP-D4's vibrations. Any CCSD(T) is Psi4 1.11's DLPNO, with MP2's correction to the basis limit and ωB97M-V's solvation. The separate reactants are the cluster alone, and the etchant with its waters, each at 1 mol/L but for water, which is pure. Every method's barrier is along the path whose top is the lowest found by ωB97M-V, though it may start from a minimum beside that path, and every method's highest free energy is on that same path, which needn't be the lowest by the other methods. These calculations missed their check against measurements. ωB97M-V's barriers are 13 kJ/mol (17%) off on average for molecules in water, and order 49 of 53 clearly different pairs rightly, but its differences are about as far off as the measured ones are large. Against films' etch rates it's 27 kJ/mol (30%) off for Si, Ge and their compounds, and 44 (54%) too low for metals' oxides. It orders only 24 of 35 clear pairs of films rightly, and wrongly makes nitride faster than silica in dilute HF, and Ge slower than Si in H₂O₂."], "members": [{"member": "SiF₃–OSiH₃", "note": "Associative.", "ωB97M-V": 58.3, "PBE0-D3(BJ)": 55.3, "r²SCAN-D4": 52.9, "LC-ωPBE-D3(BJ)": 59.2, "CCSD(T)": 63.1, "ωB97M-V in C-PCM": 61.1}, {"member": "Si(OSiH₃)F₂–OSiH₃", "note": "Associative.", "ωB97M-V": 70.0, "PBE0-D3(BJ)": 66.3, "r²SCAN-D4": 61.7, "LC-ωPBE-D3(BJ)": 67.3, "ωB97M-V in C-PCM": 75.9}, {"member": "Si(OSiH₃)₂F–OSiH₃", "note": "Associative.", "ωB97M-V": 60.0, "PBE0-D3(BJ)": 56.4, "r²SCAN-D4": 51.2, "LC-ωPBE-D3(BJ)": 56.9, "ωB97M-V in C-PCM": 66.4}], "agreement": {"margin": 4.0, "all methods": {"on_each_member's_sign": {"agree": 3, "disagree": 0}, "on_each_pair's_order": {"agree": 2, "disagree": 0, "too_close_to_tell": 1}}, "PBE0-D3(BJ) against ωB97M-V": {"on_each_member's_sign": {"agree": 3, "disagree": 0}, "on_each_pair's_order": {"agree": 2, "disagree": 0, "too_close_to_tell": 1}, "mean_difference": -3.43, "mean_absolute_difference_as_percent_of_the_mean_size": 5.5, "mean_absolute_difference_in_changes_between_members_as_percent_of_their_mean_size": 6.0}, "r²SCAN-D4 against ωB97M-V": {"on_each_member's_sign": {"agree": 3, "disagree": 0}, "on_each_pair's_order": {"agree": 2, "disagree": 0, "too_close_to_tell": 1}, "mean_difference": -7.5, "mean_absolute_difference_as_percent_of_the_mean_size": 11.9, "mean_absolute_difference_in_changes_between_members_as_percent_of_their_mean_size": 29.1}, "LC-ωPBE-D3(BJ) against ωB97M-V": {"on_each_member's_sign": {"agree": 3, "disagree": 0}, "on_each_pair's_order": {"agree": 2, "disagree": 0, "too_close_to_tell": 1}, "mean_difference": -1.63, "mean_absolute_difference_as_percent_of_the_mean_size": 3.6, "mean_absolute_difference_in_changes_between_members_as_percent_of_their_mean_size": 34.2}, "ωB97M-V in C-PCM against ωB97M-V": {"on_each_member's_sign": {"agree": 3, "disagree": 0}, "on_each_pair's_order": {"agree": 2, "disagree": 0, "too_close_to_tell": 1}, "mean_difference": 5.03, "mean_absolute_difference_as_percent_of_the_mean_size": 8.0, "mean_absolute_difference_in_changes_between_members_as_percent_of_their_mean_size": 30.8}}}, {"quantity": "the path's highest free energy above the separate reactants at 25 °C, in kJ/mol", "methods_and_checks": ["Each cluster is a free molecule, whose name gives the bond that breaks after a dash, or as atoms 1 and 2 of its SMILES, and one step's rate isn't a film's etch rate. The functionals' values are def2-TZVPD single points by PySCF 2.15.1, in SMD water unless another continuum is named, on B3LYP-D4's structures, which a learned potential proposed, and with B3LYP-D4's vibrations. Any CCSD(T) is Psi4 1.11's DLPNO, with MP2's correction to the basis limit and ωB97M-V's solvation. The separate reactants are the cluster alone, and the etchant with its waters, each at 1 mol/L but for water, which is pure. Every method's barrier is along the path whose top is the lowest found by ωB97M-V, though it may start from a minimum beside that path, and every method's highest free energy is on that same path, which needn't be the lowest by the other methods. These calculations missed their check against measurements. ωB97M-V's barriers are 13 kJ/mol (17%) off on average for molecules in water, and order 49 of 53 clearly different pairs rightly, but its differences are about as far off as the measured ones are large. Against films' etch rates it's 27 kJ/mol (30%) off for Si, Ge and their compounds, and 44 (54%) too low for metals' oxides. It orders only 24 of 35 clear pairs of films rightly, and wrongly makes nitride faster than silica in dilute HF, and Ge slower than Si in H₂O₂."], "members": [{"member": "SiF₃–OSiH₃", "ωB97M-V": 40.0, "PBE0-D3(BJ)": 42.0, "r²SCAN-D4": 37.7, "LC-ωPBE-D3(BJ)": 45.1, "CCSD(T)": 45.3, "ωB97M-V in C-PCM": 42.6}, {"member": "Si(OSiH₃)F₂–OSiH₃", "ωB97M-V": 34.6, "PBE0-D3(BJ)": 39.8, "r²SCAN-D4": 33.2, "LC-ωPBE-D3(BJ)": 40.0, "ωB97M-V in C-PCM": 34.5}, {"member": "Si(OSiH₃)₂F–OSiH₃", "ωB97M-V": 49.3, "PBE0-D3(BJ)": 53.7, "r²SCAN-D4": 48.1, "LC-ωPBE-D3(BJ)": 54.0, "ωB97M-V in C-PCM": 48.8}], "agreement": {"margin": 4.0, "all methods": {"on_each_member's_sign": {"agree": 3, "disagree": 0}, "on_each_pair's_order": {"agree": 2, "disagree": 0, "too_close_to_tell": 1}}, "PBE0-D3(BJ) against ωB97M-V": {"on_each_member's_sign": {"agree": 3, "disagree": 0}, "on_each_pair's_order": {"agree": 2, "disagree": 0, "too_close_to_tell": 1}, "mean_difference": 3.87, "mean_absolute_difference_as_percent_of_the_mean_size": 9.4, "mean_absolute_difference_in_changes_between_members_as_percent_of_their_mean_size": 21.8}, "r²SCAN-D4 against ωB97M-V": {"on_each_member's_sign": {"agree": 3, "disagree": 0}, "on_each_pair's_order": {"agree": 3, "disagree": 0}, "mean_difference": -1.63, "mean_absolute_difference_as_percent_of_the_mean_size": 4.0, "mean_absolute_difference_in_changes_between_members_as_percent_of_their_mean_size": 7.5}, "LC-ωPBE-D3(BJ) against ωB97M-V": {"on_each_member's_sign": {"agree": 3, "disagree": 0}, "on_each_pair's_order": {"agree": 3, "disagree": 0}, "mean_difference": 5.07, "mean_absolute_difference_as_percent_of_the_mean_size": 12.3, "mean_absolute_difference_in_changes_between_members_as_percent_of_their_mean_size": 4.8}, "ωB97M-V in C-PCM against ωB97M-V": {"on_each_member's_sign": {"agree": 3, "disagree": 0}, "on_each_pair's_order": {"agree": 3, "disagree": 0}, "mean_difference": 0.667, "mean_absolute_difference_as_percent_of_the_mean_size": 2.6, "mean_absolute_difference_in_changes_between_members_as_percent_of_their_mean_size": 21.1}}}]}